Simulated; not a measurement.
{"series": "Wet etching by H₃O⁺ (hydrolysis), with no further water molecules: MO₂(OH)–OMO₂OH", "what_changes": "the element M", "about": "These values are gathered from the members' own records, and the series may have further members that aren't given here. A pair of members is compared in the methods that have both. The methods disagree on it if two put it in opposite orders, each by more than any stated margin, and it's otherwise too close to tell if one is within that margin. Signs are counted likewise. A percentage is null where the mean size is within the margin. Agreement between methods doesn't show that they're right.", "quantities": [{"quantity": "the free-energy barrier at 25 °C, in kJ/mol, as the largest rise from the separate reactants, their complex or an intermediate", "methods_and_checks": ["Each cluster is a free molecule, whose name gives the bond that breaks after a dash, or as atoms 1 and 2 of its SMILES, and one step's rate isn't a film's etch rate. The functionals' values are def2-TZVPD single points by PySCF 2.15.1, in SMD water unless another continuum is named, on B3LYP-D4's structures, which a learned potential proposed, and with B3LYP-D4's vibrations. Any CCSD(T) is Psi4 1.11's DLPNO, with MP2's correction to the basis limit and ωB97M-V's solvation. The separate reactants are the cluster alone, and the etchant with its waters, each at 1 mol/L but for water, which is pure. Every method's barrier is along the path whose top is the lowest found by ωB97M-V, though it may start from a minimum beside that path, and every method's highest free energy is on that same path, which needn't be the lowest by the other methods. These calculations missed their check against measurements. ωB97M-V's barriers are 13 kJ/mol (17%) off on average for molecules in water, and order 49 of 53 clearly different pairs rightly, but its differences are about as far off as the measured ones are large. Against films' etch rates it's 27 kJ/mol (30%) off for Si, Ge and their compounds, and 44 (54%) too low for metals' oxides. It orders only 24 of 35 clear pairs of films rightly, and wrongly makes nitride faster than silica in dilute HF, and Ge slower than Si in H₂O₂.", "A metal starts with at most four neighbours here, fewer than it has in many solids, and so may react far more easily than its film. Its levels include its uptake of water, which is taken to be fast, so they aren't like for like with a nonmetal's. It can take up only the case's own few waters, which it shares with any second metal, so it may still have too few.", "The continuum alone hydrates a small ion too weakly, so with few waters the separate reactants lie too high, by tens of kJ/mol where there are none, and the levels above them are too low. The barrier can still be much higher, with so little water to carry a proton or hydrate the group that leaves.", "Water's own path also runs in such a bath, so a barrier above water's doesn't mean that this etchant slows the step."], "members": [{"member": "MoO₂(OH)–OMoO₂OH", "note": "Hydrolysis. Its record lists a doubt.", "ωB97M-V": 43.8, "PBE0-D3(BJ)": 50.1, "r²SCAN-D4": 48.7, "LC-ωPBE-D3(BJ)": 43.0, "ωB97M-V in C-PCM": 79.5}, {"member": "WO₂(OH)–OWO₂OH", "note": "Hydrolysis. Its record lists a doubt.", "ωB97M-V": 32.8, "PBE0-D3(BJ)": 37.2, "r²SCAN-D4": 36.5, "LC-ωPBE-D3(BJ)": 34.9, "ωB97M-V in C-PCM": 74.8}], "agreement": {"margin": 4.0, "all methods": {"on_each_member's_sign": {"agree": 2, "disagree": 0}, "on_each_pair's_order": {"agree": 1, "disagree": 0}}, "PBE0-D3(BJ) against ωB97M-V": {"on_each_member's_sign": {"agree": 2, "disagree": 0}, "on_each_pair's_order": {"agree": 1, "disagree": 0}, "mean_difference": 5.35, "mean_absolute_difference_as_percent_of_the_mean_size": 14.0, "mean_absolute_difference_in_changes_between_members_as_percent_of_their_mean_size": 17.3}, "r²SCAN-D4 against ωB97M-V": {"on_each_member's_sign": {"agree": 2, "disagree": 0}, "on_each_pair's_order": {"agree": 1, "disagree": 0}, "mean_difference": 4.3, "mean_absolute_difference_as_percent_of_the_mean_size": 11.2, "mean_absolute_difference_in_changes_between_members_as_percent_of_their_mean_size": 10.9}, "LC-ωPBE-D3(BJ) against ωB97M-V": {"on_each_member's_sign": {"agree": 2, "disagree": 0}, "on_each_pair's_order": {"agree": 1, "disagree": 0}, "mean_difference": 0.65, "mean_absolute_difference_as_percent_of_the_mean_size": 3.8, "mean_absolute_difference_in_changes_between_members_as_percent_of_their_mean_size": 26.4}, "ωB97M-V in C-PCM against ωB97M-V": {"on_each_member's_sign": {"agree": 2, "disagree": 0}, "on_each_pair's_order": {"agree": 1, "disagree": 0}, "mean_difference": 38.9, "mean_absolute_difference_as_percent_of_the_mean_size": 101.4, "mean_absolute_difference_in_changes_between_members_as_percent_of_their_mean_size": 57.3}}}, {"quantity": "the path's highest free energy above the separate reactants at 25 °C, in kJ/mol", "methods_and_checks": ["Each cluster is a free molecule, whose name gives the bond that breaks after a dash, or as atoms 1 and 2 of its SMILES, and one step's rate isn't a film's etch rate. The functionals' values are def2-TZVPD single points by PySCF 2.15.1, in SMD water unless another continuum is named, on B3LYP-D4's structures, which a learned potential proposed, and with B3LYP-D4's vibrations. Any CCSD(T) is Psi4 1.11's DLPNO, with MP2's correction to the basis limit and ωB97M-V's solvation. The separate reactants are the cluster alone, and the etchant with its waters, each at 1 mol/L but for water, which is pure. Every method's barrier is along the path whose top is the lowest found by ωB97M-V, though it may start from a minimum beside that path, and every method's highest free energy is on that same path, which needn't be the lowest by the other methods. These calculations missed their check against measurements. ωB97M-V's barriers are 13 kJ/mol (17%) off on average for molecules in water, and order 49 of 53 clearly different pairs rightly, but its differences are about as far off as the measured ones are large. Against films' etch rates it's 27 kJ/mol (30%) off for Si, Ge and their compounds, and 44 (54%) too low for metals' oxides. It orders only 24 of 35 clear pairs of films rightly, and wrongly makes nitride faster than silica in dilute HF, and Ge slower than Si in H₂O₂.", "A metal starts with at most four neighbours here, fewer than it has in many solids, and so may react far more easily than its film. Its levels include its uptake of water, which is taken to be fast, so they aren't like for like with a nonmetal's. It can take up only the case's own few waters, which it shares with any second metal, so it may still have too few.", "The continuum alone hydrates a small ion too weakly, so with few waters the separate reactants lie too high, by tens of kJ/mol where there are none, and the levels above them are too low. The barrier can still be much higher, with so little water to carry a proton or hydrate the group that leaves.", "Water's own path also runs in such a bath, so a barrier above water's doesn't mean that this etchant slows the step."], "members": [{"member": "MoO₂(OH)–OMoO₂OH", "ωB97M-V": 43.8, "PBE0-D3(BJ)": 42.5, "r²SCAN-D4": 47.0, "LC-ωPBE-D3(BJ)": 40.3, "ωB97M-V in C-PCM": 79.5}, {"member": "WO₂(OH)–OWO₂OH", "ωB97M-V": 23.7, "PBE0-D3(BJ)": 17.5, "r²SCAN-D4": 19.9, "LC-ωPBE-D3(BJ)": 22.3, "ωB97M-V in C-PCM": 67.0}], "agreement": {"margin": 4.0, "all methods": {"on_each_member's_sign": {"agree": 2, "disagree": 0}, "on_each_pair's_order": {"agree": 1, "disagree": 0}}, "PBE0-D3(BJ) against ωB97M-V": {"on_each_member's_sign": {"agree": 2, "disagree": 0}, "on_each_pair's_order": {"agree": 1, "disagree": 0}, "mean_difference": -3.75, "mean_absolute_difference_as_percent_of_the_mean_size": 11.1, "mean_absolute_difference_in_changes_between_members_as_percent_of_their_mean_size": 24.4}, "r²SCAN-D4 against ωB97M-V": {"on_each_member's_sign": {"agree": 2, "disagree": 0}, "on_each_pair's_order": {"agree": 1, "disagree": 0}, "mean_difference": -0.3, "mean_absolute_difference_as_percent_of_the_mean_size": 10.4, "mean_absolute_difference_in_changes_between_members_as_percent_of_their_mean_size": 34.8}, "LC-ωPBE-D3(BJ) against ωB97M-V": {"on_each_member's_sign": {"agree": 2, "disagree": 0}, "on_each_pair's_order": {"agree": 1, "disagree": 0}, "mean_difference": -2.45, "mean_absolute_difference_as_percent_of_the_mean_size": 7.3, "mean_absolute_difference_in_changes_between_members_as_percent_of_their_mean_size": 10.4}, "ωB97M-V in C-PCM against ωB97M-V": {"on_each_member's_sign": {"agree": 2, "disagree": 0}, "on_each_pair's_order": {"agree": 1, "disagree": 0}, "mean_difference": 39.5, "mean_absolute_difference_as_percent_of_the_mean_size": 117.0, "mean_absolute_difference_in_changes_between_members_as_percent_of_their_mean_size": 37.8}}}]}